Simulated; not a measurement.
{"material": "Pmc2₁ AlInN₂(100) [wurtzite (11-20)] on P2₁/c ZnAs₂(100)", "family": "junctions of semiconductors and insulators", "design": {"substrate": "ZnAs2", "film": "AlInN2", "fit": 1}, "method": "One abrupt interface between two stoichiometric slabs in vacuum, at 0 K, with the film strained to the substrate. Indices are on the axes of each space group's standard setting. Each crystal was relaxed beforehand in r²SCAN+rVV10 in VASP. The learned potential PET-MAD ranked its faces and endings, and with D3 chose the arrangement, and but for magnetic metals and some other magnets set the film's thinning and inner displacements and each slab's far face, which DFT holds as they are. r²SCAN+rVV10 in our DFT code (PAW, 480 eV, dipole correction) relaxed up to 6 Å on each side of the interface, and the same atoms of each slab alone, for up to three pairs of endings. The values are those of the pair with the highest work of separation less the cost of its two cuts, which is the potential's less what the bare slabs gain in DFT. Band edges are those of the unstrained bulk crystals in HSE06, plus any spin–orbit shift from r²SCAN in VASP, lined up by the atoms' potentials in each slab's middle, and followed to the interface along any field there.", "check_against_measurements": {"summary": "The valence offsets were compared with published measurements on 103 pairs, whatever face was measured, and the conduction offsets on 40, many of them derived from measured gaps. They were 0.91 and 0.93 eV off (root mean square). Half of the valence offsets were within 0.38 eV, but 19 missed by over 1 eV, and the worst by 3.9 eV. Sorted afterwards, those with a face that is said to be made neutral by a partly filled plane, or with a warning of a field, did no better than predicting no change, and those with a gap of over 6 eV were about 1.2 eV off. The work and the dipole are unchecked. About a fifth of the library was added after this comparison: most of its magnets, ordered alloys and semimetals, every crystal of over 24 atoms, and those with Pr, Nd or a noble gas.", "properties": {"valence offset": {"bar": "missed, with a mean error in a change of 0.92 eV, against a bar of 0.35 and 1.76 for predicting no change", "least_change_taken_as_resolved": "0.95 eV"}, "conduction offset": {"bar": "missed, with a mean error in a change of 0.70 eV, against a bar of 0.35 and 1.42 for predicting no change", "least_change_taken_as_resolved": "0.95 eV"}}}, "warnings": ["Under this face, AlInN₂'s ordered cell has planes with unlike shares of In and Al, where a random alloy's are alike. So its bare levels and the values belong to this ordering and ending, and needn't be the alloy's.", "AlInN₂ is a small ordered cell, which stands for a crystal whose mixed atoms are usually disordered. Its gap and band edges may differ from a random one's by a few tenths of an eV.", "Nothing tests how far the two crystals would react in time, or whether this interface could be grown. Other faces, endings or oxygen contents can give very different values."], "substrate": {"formula": "ZnAs2", "space_group": "P2_1/c", "lattice_lengths_A": [9.262, 7.651, 7.978], "face": "(100)", "cells_in_the_ending": 1, "outer_planes_before_relaxing": "Zn₂As₂, As₄ at 1.3 Å, Zn₂As₂ at 2.8 Å", "on_the_relaxed_bare_face": "each element's outermost atom lies at a depth of 0.0 Å for As and 0.5 Å for Zn", "hse06_gap_eV": 0.88, "r2scan_rvv10_gap_without_spin_orbit_coupling_eV": 0.49, "spin_orbit_coupling_included": true, "bare_ionisation_energy_eV": 4.61, "bare_electron_affinity_eV": 3.73}, "film": {"formula": "AlInN2", "space_group": "Pmc2_1", "lattice_lengths_A": [3.288, 5.762, 5.368], "face": "(100)", "cells_in_the_ending": 1, "outer_planes_before_relaxing": "In₂N₂, Al₂N₂ at 1.6 Å", "on_the_relaxed_bare_face": "each element's outermost atom lies at a depth of 0.0 Å for N, 0.0 Å for In and 1.6 Å for Al", "note": "The lattice lengths are the unstrained crystal's, and the bare levels the strained film's.", "hse06_gap_eV": 2.51, "r2scan_rvv10_gap_without_spin_orbit_coupling_eV": 1.75, "spin_orbit_coupling_included": true, "bare_ionisation_energy_eV": 5.74, "bare_electron_affinity_eV": 3.22}, "fit": "2 cells of AlInN₂(100) on 1 of ZnAs₂(100), with [011] along [010], in 61.0 Å² and 168 atoms; the film is strained by +3.5% and −4.7% in the plane and +1.0% along its normal", "values": {"valence_offset_eV": -1.79, "conduction_offset_eV": -0.15, "work_of_separation_J_per_m2": 1.27, "shortest_distance_across_A": 1.97, "interface_dipole_eV": -0.66, "alignment": "staggered (type II), with the lower conduction edge in AlInN₂ and the higher valence edge in ZnAs₂"}, "standard_errors": {}, "definitions": {"valence_offset_eV": "The film's valence edge less the substrate's.", "conduction_offset_eV": "The film's conduction edge less the substrate's.", "work_of_separation_J_per_m2": "The energy to part the interface into two relaxed slabs, with the film still strained.", "shortest_distance_across_A": "The shortest distance between an atom of the substrate and one of the film.", "interface_dipole_eV": "How far joining raises the film's levels against the substrate's, from where a common vacuum level puts them."}, "search": ["the learned potential PET-MAD, with D3's dispersion, relaxed 32 placings of 2 pairs of endings, and has a work of separation of 1.26 J/m² for this one", "ZnAs₂ ends, before relaxing and in one cell of its face, in Zn₂As₂, As₄ at 1.3 Å, Zn₂As₂ at 2.8 Å", "AlInN₂ ends, before relaxing and in one cell of its face, in In₂N₂, Al₂N₂ at 1.6 Å", "AlInN₂'s indices are on its ordered cell's axes, and its (100) is the (11-20) face of its parent wurtzite"], "other_endings": ["in the same DFT with AlInN₂ ending in Al₂N₂, In₂N₂ at 1.6 Å, which ranks 0.30 J/m² behind: valence offset −2.07 eV, conduction offset −0.43 eV, dipole +0.10 eV and work of separation 0.98 J/m², with a bare ionisation energy of 6.78 eV for AlInN₂ and N–Zn nearest across (its joined cell's furthest atom, of Al, moved 0.36 Å)"], "bonding": "shortest distance across 1.97 Å (N–Zn, the film's atom first); contacts within 1.17 times their covalent radii and 0.7 Å of both atoms' shortest: N–Zn 3.3 per nm² at 1.97–1.98 Å, N–As 3.3 per nm² at 2.07–2.08 Å, In–As 1.6 per nm² at 2.77 Å", "structure": {"cell_A": [[7.651, 0.0, 0.0], [0.0, 7.978, 0.0], [0.0, 0.0, 60.48]], "symbols": "Zn Zn As As As As As As Zn Zn As As As As Zn Zn As As As As As As Zn Zn Zn Zn As As As As As As Zn Zn As As As As Zn Zn As As As As As As Zn Zn Zn Zn As As As As As As Zn Zn As As As As Zn Zn As As As As As As Zn Zn Al Al N N In In N N Al Al N N In In N N Al Al N N In In N N Al Al N N In In N N Al Al N N In In N N Al Al N N In In N N Al Al N N In In N N Al Al N N In In N N Al Al N N In In N N Al Al N N In In N N Al Al N N In In N N Al Al N N In In N N", "substrate_atoms": 72, "positions_from_the_learned_potential_A": [[4.9, 4.98, 8.14], [6.58, 0.99, 8.14], [4.22, 0.97, 7.59], [7.25, 4.96, 7.59], [3.85, 2.94, 9.02], [7.62, 6.94, 9.02], [3.89, 7.01, 9.07], [7.59, 3.02, 9.07], [1.9, 6.97, 10.48], [1.92, 2.98, 10.48], [5.69, 3.0, 10.63], [5.79, 6.99, 10.64], [1.95, 4.98, 11.82], [1.87, 0.99, 11.82], [5.75, 1.01, 11.98], [5.72, 4.99, 11.98], [3.74, 1.01, 13.38], [0.09, 5.0, 13.38], [3.77, 4.97, 13.42], [0.06, 0.98, 13.42], [3.25, 6.99, 14.71], [0.57, 3.0, 14.71], [3.05, 2.98, 14.74], [0.77, 6.97, 14.74], [4.6, 6.98, 16.74], [6.88, 2.99, 16.74], [4.4, 2.98, 16.77], [7.08, 6.96, 16.77], [3.88, 4.99, 18.06], [7.59, 1.01, 18.06], [3.91, 0.97, 18.1], [7.57, 4.96, 18.1], [1.91, 0.99, 19.52], [1.92, 4.98, 19.52], [5.7, 4.98, 19.65], [5.77, 0.99, 19.65], [1.95, 6.98, 20.87], [1.88, 2.99, 20.87], [5.74, 2.99, 21.0], [5.73, 6.98, 21.0], [3.74, 3.01, 22.42], [0.09, 7.0, 22.42], [3.77, 6.97, 22.46], [0.06, 2.98, 22.46], [3.25, 1.01, 23.75], [0.57, 5.0, 23.75], [3.05, 4.98, 23.78], [0.77, 0.99, 23.78], [4.6, 1.0, 25.78], [6.88, 4.99, 25.78], [4.4, 4.97, 25.81], [7.08, 0.98, 25.81], [3.88, 6.99, 27.1], [7.59, 3.0, 27.1], [3.91, 2.97, 27.15], [7.57, 6.96, 27.15], [1.91, 3.02, 28.57], [1.92, 7.04, 28.58], [5.7, 7.0, 28.68], [5.76, 3.04, 28.7], [2.07, 1.05, 29.97], [1.76, 5.02, 29.93], [5.74, 5.05, 30.04], [5.73, 1.04, 29.98], [3.71, 4.8, 31.28], [0.07, 0.7, 31.25], [3.89, 0.84, 31.62], [7.63, 4.8, 31.61], [3.99, 2.79, 33.21], [0.26, 6.71, 33.2], [3.6, 6.5, 32.89], [0.11, 2.44, 32.8], [3.36, 5.81, 52.58], [4.3, 2.83, 52.58], [2.2, 7.14, 52.89], [3.04, 4.07, 52.87], [6.08, 4.55, 51.27], [1.66, 3.95, 51.26], [4.51, 6.07, 51.14], [0.23, 5.63, 51.15], [3.53, 5.91, 49.5], [4.21, 2.64, 49.5], [2.16, 7.23, 49.54], [2.97, 4.1, 49.54], [6.03, 4.57, 47.87], [1.67, 3.99, 47.87], [4.47, 6.11, 47.87], [0.22, 5.64, 47.87], [3.53, 5.92, 46.21], [4.2, 2.62, 46.21], [2.14, 7.23, 46.21], [2.99, 4.1, 46.21], [6.03, 4.57, 44.55], [1.67, 3.99, 44.55], [4.47, 6.11, 44.55], [0.22, 5.64, 44.55], [3.53, 5.92, 42.89], [4.2, 2.62, 42.89], [2.14, 7.23, 42.89], [2.99, 4.1, 42.89], [6.03, 4.57, 41.23], [1.67, 3.99, 41.23], [4.47, 6.11, 41.23], [0.22, 5.64, 41.23], [3.53, 5.92, 39.57], [4.2, 2.62, 39.57], [2.14, 7.23, 39.57], [2.99, 4.1, 39.57], [6.02, 4.56, 37.91], [1.67, 3.99, 37.91], [4.47, 6.1, 37.92], [0.21, 5.62, 37.95], [3.54, 5.94, 36.27], [4.22, 2.59, 36.33], [2.13, 7.19, 36.24], [3.04, 4.1, 36.24], [5.88, 4.49, 34.5], [1.8, 3.97, 34.52], [4.48, 6.17, 34.64], [0.19, 5.48, 34.76], [7.18, 1.82, 52.58], [0.47, 6.82, 52.58], [6.03, 3.15, 52.89], [6.87, 0.08, 52.87], [2.26, 0.56, 51.27], [5.49, 7.94, 51.26], [0.69, 2.08, 51.14], [4.06, 1.64, 51.15], [7.35, 1.92, 49.5], [0.39, 6.63, 49.5], [5.98, 3.24, 49.54], [6.8, 0.11, 49.54], [2.21, 0.59, 47.87], [5.49, 7.98, 47.87], [0.64, 2.12, 47.87], [4.05, 1.66, 47.87], [7.35, 1.93, 46.21], [0.38, 6.61, 46.21], [5.96, 3.24, 46.21], [6.81, 0.11, 46.21], [2.21, 0.59, 44.55], [5.49, 7.98, 44.55], [0.64, 2.12, 44.55], [4.05, 1.66, 44.55], [7.35, 1.93, 42.89], [0.38, 6.61, 42.89], [5.96, 3.24, 42.89], [6.81, 0.11, 42.89], [2.21, 0.59, 41.23], [5.49, 7.98, 41.23], [0.64, 2.12, 41.23], [4.05, 1.66, 41.23], [7.35, 1.93, 39.57], [0.38, 6.61, 39.57], [5.96, 3.24, 39.57], [6.81, 0.11, 39.57], [2.19, 0.57, 37.91], [5.5, 7.98, 37.9], [0.64, 2.11, 37.91], [4.04, 1.64, 37.94], [7.37, 1.94, 36.26], [0.37, 6.58, 36.34], [5.96, 3.21, 36.22], [6.85, 0.11, 36.24], [2.13, 0.49, 34.52], [5.67, 7.96, 34.47], [0.69, 2.13, 34.65], [4.06, 1.51, 34.74]], "relaxed_positions_A": [[4.9, 4.98, 8.14], [6.58, 0.99, 8.14], [4.22, 0.97, 7.59], [7.25, 4.96, 7.59], [3.85, 2.94, 9.02], [7.62, 6.94, 9.02], [3.89, 7.01, 9.07], [7.59, 3.02, 9.07], [1.9, 6.97, 10.48], [1.92, 2.98, 10.48], [5.69, 3.0, 10.63], [5.79, 6.99, 10.64], [1.95, 4.98, 11.82], [1.87, 0.99, 11.82], [5.75, 1.01, 11.98], [5.72, 4.99, 11.98], [3.74, 1.01, 13.38], [0.09, 5.0, 13.38], [3.77, 4.97, 13.42], [0.06, 0.98, 13.42], [3.25, 6.99, 14.71], [0.57, 3.0, 14.71], [3.05, 2.98, 14.74], [0.77, 6.97, 14.74], [4.6, 6.98, 16.74], [6.88, 2.99, 16.74], [4.4, 2.98, 16.77], [7.08, 6.96, 16.77], [3.88, 4.99, 18.06], [7.59, 1.01, 18.06], [3.91, 0.97, 18.1], [7.57, 4.96, 18.1], [1.91, 0.99, 19.52], [1.92, 4.98, 19.52], [5.7, 4.98, 19.65], [5.77, 0.99, 19.65], [1.95, 6.98, 20.87], [1.88, 2.99, 20.87], [5.74, 2.99, 21.0], [5.73, 6.98, 21.0], [3.74, 3.01, 22.42], [0.09, 7.0, 22.42], [3.77, 6.97, 22.46], [0.06, 2.98, 22.46], [3.25, 1.01, 23.75], [0.57, 5.0, 23.75], [3.05, 4.98, 23.78], [0.77, 0.99, 23.78], [4.6, 1.0, 25.78], [6.88, 4.99, 25.78], [4.4, 4.97, 25.81], [7.08, 0.98, 25.81], [3.88, 6.99, 27.1], [7.59, 3.0, 27.1], [3.91, 2.97, 27.15], [7.57, 6.96, 27.15], [1.91, 3.01, 28.59], [1.92, 7.01, 28.6], [5.71, 6.98, 28.67], [5.77, 3.0, 28.69], [2.05, 1.03, 30.01], [1.78, 5.0, 29.99], [5.78, 5.01, 30.02], [5.69, 0.99, 29.98], [3.76, 4.8, 31.3], [0.05, 0.72, 31.29], [3.85, 0.83, 31.65], [7.65, 4.8, 31.65], [3.94, 2.88, 33.21], [0.24, 6.83, 33.21], [3.67, 6.52, 32.91], [0.12, 2.49, 32.84], [3.35, 5.83, 52.61], [4.29, 2.84, 52.62], [2.2, 7.15, 52.92], [3.04, 4.08, 52.9], [6.08, 4.56, 51.31], [1.66, 3.96, 51.29], [4.51, 6.09, 51.18], [0.23, 5.64, 51.19], [3.53, 5.92, 49.54], [4.21, 2.65, 49.54], [2.15, 7.24, 49.58], [2.97, 4.11, 49.58], [6.03, 4.59, 47.91], [1.67, 4.0, 47.91], [4.47, 6.12, 47.91], [0.22, 5.66, 47.91], [3.52, 5.93, 46.25], [4.2, 2.64, 46.25], [2.14, 7.24, 46.25], [2.98, 4.11, 46.25], [6.03, 4.59, 44.59], [1.67, 4.0, 44.59], [4.47, 6.12, 44.59], [0.22, 5.66, 44.59], [3.52, 5.93, 42.93], [4.2, 2.64, 42.93], [2.14, 7.24, 42.93], [2.98, 4.11, 42.93], [6.03, 4.59, 41.27], [1.67, 4.0, 41.27], [4.47, 6.12, 41.27], [0.22, 5.66, 41.26], [3.52, 5.93, 39.61], [4.2, 2.64, 39.61], [2.14, 7.24, 39.61], [2.98, 4.11, 39.6], [6.01, 4.56, 37.92], [1.67, 4.01, 37.93], [4.47, 6.12, 37.95], [0.2, 5.64, 37.98], [3.54, 5.95, 36.3], [4.21, 2.59, 36.35], [2.12, 7.19, 36.26], [3.04, 4.12, 36.28], [5.88, 4.5, 34.51], [1.8, 4.02, 34.55], [4.5, 6.18, 34.68], [0.18, 5.48, 34.78], [7.18, 1.84, 52.61], [0.47, 6.83, 52.62], [6.03, 3.17, 52.92], [6.86, 0.09, 52.9], [2.26, 0.58, 51.31], [5.49, 7.95, 51.29], [0.68, 2.1, 51.18], [4.06, 1.66, 51.19], [7.35, 1.93, 49.54], [0.39, 6.64, 49.54], [5.98, 3.26, 49.58], [6.8, 0.12, 49.58], [2.21, 0.6, 47.91], [5.49, 7.99, 47.91], [0.64, 2.13, 47.91], [4.04, 1.67, 47.91], [7.35, 1.95, 46.25], [0.38, 6.62, 46.25], [5.96, 3.25, 46.25], [6.81, 0.12, 46.25], [2.21, 0.6, 44.59], [5.49, 7.99, 44.59], [0.64, 2.13, 44.59], [4.04, 1.67, 44.59], [7.35, 1.95, 42.93], [0.38, 6.62, 42.93], [5.96, 3.25, 42.93], [6.81, 0.12, 42.93], [2.21, 0.6, 41.27], [5.49, 7.99, 41.27], [0.64, 2.13, 41.27], [4.04, 1.67, 41.26], [7.35, 1.95, 39.61], [0.38, 6.62, 39.61], [5.96, 3.25, 39.61], [6.81, 0.12, 39.6], [2.18, 0.57, 37.92], [5.49, 8.0, 37.93], [0.64, 2.13, 37.95], [4.03, 1.65, 37.98], [7.37, 1.95, 36.29], [0.36, 6.58, 36.35], [5.96, 3.21, 36.24], [6.86, 0.12, 36.28], [2.12, 0.51, 34.53], [5.66, 8.0, 34.51], [0.7, 2.16, 34.7], [4.05, 1.5, 34.77]], "largest_force_eV_per_A": 0.064}, "run_times": ["structure search with the learned potential PET-MAD and D3 (168 atoms): 372 s on 16 vCPUs (AMD EPYC).", "r²SCAN+rVV10 potentials and edges of a bulk crystal in our DFT code, 2 runs (8 to 24 atoms): 5 to 14 s each on 16 vCPUs (AMD EPYC).", "HSE06 band edges of a bulk crystal in our DFT code (24 atoms): 10 s on 60 vCPUs (AMD EPYC).", "HSE06 band edges of a bulk crystal in our DFT code (8 atoms): 9 s on 16 vCPUs (AMD EPYC).", "r²SCAN+rVV10 relaxation of a slab in our DFT code, 5 runs (72 to 168 atoms): 34 to 531 s each on 16 vCPUs (AMD EPYC).", "r²SCAN+rVV10 single point of a slab in our DFT code, 5 runs (72 to 168 atoms): 33 to 440 s each on 16 vCPUs (AMD EPYC, Intel Xeon)."]}